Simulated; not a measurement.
{"formula": "Ta4Nb", "space_group": "I4/m", "property": "orbital make-up of the electronic states", "method": {"name": "r²SCAN, with Löwdin's projections of the states", "program": "our DFT code", "known_error": "In our tests on 61 crystals, our DFT code and VASP agreed within 0.05 eV on a centre and 1 point on a share nine times in ten, but another choice of orbitals often changes a share by 10 to 60% of itself, and typically moves a centre by 0.1 eV, or by 0.3 for an early metal's d and 0.7 for a metal's p."}, "notes": ["Our DFT code projects the states on free atoms' orbitals, made orthogonal by Löwdin's method, and our own script averages over energy, so counts and shares are approximate.", "A shell's centre is the mean energy of the middle 80% of its filled states, over all its element's atoms, and its marks are the means around their 10% and 90% points. Its count includes its share of the bonds, so a formally empty shell has one too.", "Energies are from the Fermi level, and states are counted down to −17 eV. A shell may have gaps between its marks, so its centre is a mean and needn't be a level. Weight in a distant band can pull a mark far out, and the centre too.", "Densities of states are of both spins, and are converged to about 5%, except beside narrow peaks and in dips. Those at the Fermi level are averaged over about 0.1 eV, so beside a steep edge they take in its tail.", "The rest of the states lies in shells that aren't named, such as most elements' outer s, or in no orbital, as between the atoms. Most metals' empty p shells aren't projected on, so their neighbours' counts and shares take in part of that weight.", "These states are calculated without spin–orbit coupling, which would split Ta 5d."], "structure": {"cell": {"a": 7.381, "c": 3.311}, "sites": [["Ta", "8h", 0.2027, 0.4036, 0], ["Nb", "2a", 0, 0, 0]], "relaxed_in": "r²SCAN", "starting_structure": "a guess, made by putting other elements into another crystal's structure, and relaxing or resizing it with learned potentials"}, "values": {"filled_shells": {"Ta 5d": {"electrons_per_atom": 4.0, "centre_eV": -1.7, "lower_mark_eV": -3.7, "upper_mark_eV": -0.3}, "Nb 4d": {"electrons_per_atom": 4.4, "centre_eV": -1.68, "lower_mark_eV": -3.7, "upper_mark_eV": -0.3}}, "states_at_the_fermi_level_per_eV_per_atom": 1.29, "mean_states_per_eV_per_atom_in_ranges_from_the_fermi_level": {"−1.5 to 0 eV": 1.54, "−0.3 to 0 eV": 1.55, "0 to 0.3 eV": 1.08, "0 to 1.5 eV": 0.61}, "shares_at_the_fermi_level_percent": {"Ta 5d": 68, "Nb 4d": 17, "the rest": 15}, "states_at_the_fermi_level_per_eV_per_atom_of_its_element": {"Ta 5d": 1.1, "Nb 4d": 1.08}}, "ground_state": {"method": "r²SCAN", "program": "our DFT code", "energy_above_hull_meV_per_atom": 8, "magnetic_order": "none"}, "notes_on_the_results": {"notes": ["Within 1.5 eV of the Fermi level the density of states, per eV and atom and averaged over about 0.1 eV, is highest (2.20) at −1.45 eV. It stays above half of that from −1.68 to +0.13 eV, which reaches beyond those 1.5 eV. Within 1.5 eV of the Fermi level it is lowest (0.29) at the upper end of that range."]}, "run_times": {"this_property": ["Our DFT code, r²SCAN single point with density of states (5 atoms, 12×12×12 k-mesh, 22×22×22 k-mesh for the density of states): 28 s on 16 vCPUs (AMD EPYC)."]}}